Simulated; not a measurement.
{"material": "P-3m1 La₂O₃(0001) on Cmcm Ta₃N₅(001)", "family": "junctions of semiconductors and insulators", "design": {"substrate": "Ta3N5", "film": "La2O3", "fit": 1}, "method": "One abrupt interface between two stoichiometric slabs in vacuum, at 0 K, with the film strained to the substrate. Indices are on the axes of each space group's standard setting. Each crystal was relaxed beforehand in r²SCAN+rVV10 in VASP. The learned potential PET-MAD ranked its faces and endings, and with D3 chose the arrangement, and but for magnetic metals and some other magnets set the film's thinning and inner displacements and each slab's far face, which DFT holds as they are. r²SCAN+rVV10 in our DFT code (PAW, 480 eV, dipole correction) relaxed up to 6 Å on each side of the interface, and the same atoms of each slab alone, for up to three pairs of endings. The values are those of the pair with the highest work of separation less the cost of its two cuts, which is the potential's less what the bare slabs gain in DFT. Band edges are those of the unstrained bulk crystals in HSE06, plus any spin–orbit shift from r²SCAN in VASP, lined up by the atoms' potentials in each slab's middle, and followed to the interface along any field there.", "check_against_measurements": {"summary": "The valence offsets were compared with published measurements on 103 pairs, whatever face was measured, and the conduction offsets on 40, many of them derived from measured gaps. They were 0.91 and 0.93 eV off (root mean square). Half of the valence offsets were within 0.38 eV, but 19 missed by over 1 eV, and the worst by 3.9 eV. Sorted afterwards, those with a face that is said to be made neutral by a partly filled plane, or with a warning of a field, did no better than predicting no change, and those with a gap of over 6 eV were about 1.2 eV off. The work and the dipole are unchecked. About a fifth of the library was added after this comparison: most of its magnets, ordered alloys and semimetals, every crystal of over 24 atoms, and those with Pr, Nd or a noble gas.", "properties": {"valence offset": {"bar": "missed, with a mean error in a change of 0.92 eV, against a bar of 0.35 and 1.76 for predicting no change", "least_change_taken_as_resolved": "0.95 eV"}, "conduction offset": {"bar": "missed, with a mean error in a change of 0.70 eV, against a bar of 0.35 and 1.42 for predicting no change", "least_change_taken_as_resolved": "0.95 eV"}}}, "known_limit": "Our DFT code often warns that a k-mesh, which is shifted off Γ, lacks the crystal's symmetry. For 107 bulk crystals with that warning, the HSE06 gaps were within 0.1 eV of VASP's. Its effect on the slabs is untested.", "warnings": ["Nothing tests how far the two crystals would react in time, or whether this interface could be grown. Other faces, endings or oxygen contents can give very different values."], "caution": "Some of these results are doubtful; see the notes after them.", "substrate": {"formula": "Ta3N5", "space_group": "Cmcm", "lattice_lengths_A": [3.874, 10.24, 10.272], "face": "(001)", "cells_in_the_ending": 1, "outer_planes_before_relaxing": "TaN, N at 0.6 Å, TaN at 2.0 Å", "on_the_relaxed_bare_face": "each element's outermost atom lies at a depth of 0.0 Å for N and 0.2 Å for Ta", "hse06_gap_eV": 2.24, "r2scan_rvv10_gap_without_spin_orbit_coupling_eV": 1.58, "spin_orbit_coupling_included": true, "bare_ionisation_energy_eV": 5.39, "bare_electron_affinity_eV": 3.15}, "film": {"formula": "La2O3", "space_group": "P-3m1", "lattice_lengths_A": [3.924, 3.924, 6.077], "face": "(0001)", "cells_in_the_ending": 1, "outer_planes_before_relaxing": "O, La at 0.7 Å, O at 2.1 Å", "on_the_relaxed_bare_face": "each element's outermost atom lies at a depth of 0.0 Å for O and 0.6 Å for La", "note": "The lattice lengths are the unstrained crystal's, and the bare levels the strained film's.", "hse06_gap_eV": 5.27, "r2scan_rvv10_gap_without_spin_orbit_coupling_eV": 4.18, "spin_orbit_coupling_included": true, "bare_ionisation_energy_eV": 6.42, "bare_electron_affinity_eV": 1.15}, "fit": "6 cells of La₂O₃(0001) on 4 of Ta₃N₅(001), with [11-20] along [100], in 79.3 Å² and 250 atoms; the film is strained by +0.4% and −1.3% in the plane and +0.8% along its normal", "values": {"valence_offset_eV": -1.12, "conduction_offset_eV": 1.92, "work_of_separation_J_per_m2": 2.15, "shortest_distance_across_A": 1.9, "interface_dipole_eV": -0.08, "alignment": "straddling (type I), with the lower conduction edge in Ta₃N₅ and the higher valence edge in Ta₃N₅"}, "standard_errors": {}, "definitions": {"valence_offset_eV": "The film's valence edge less the substrate's.", "conduction_offset_eV": "The film's conduction edge less the substrate's.", "work_of_separation_J_per_m2": "The energy to part the interface into two relaxed slabs, with the film still strained.", "shortest_distance_across_A": "The shortest distance between an atom of the substrate and one of the film.", "interface_dipole_eV": "How far joining raises the film's levels against the substrate's, from where a common vacuum level puts them."}, "search": ["the learned potential PET-MAD, with D3's dispersion, relaxed 32 placings, and has a work of separation of 2.23 J/m² for this one", "Ta₃N₅ ends, before relaxing and in one cell of its face, in TaN, N at 0.6 Å, TaN at 2.0 Å", "La₂O₃ ends, before relaxing and in one cell of its face, in O, La at 0.7 Å, O at 2.1 Å"], "other_endings": [], "bonding": "shortest distance across 1.90 Å (O–Ta, the film's atom first); contacts within 1.17 times their covalent radii and 0.7 Å of both atoms' shortest: O–Ta 5.0 per nm² at 1.90–1.93 Å, La–N 12.6 per nm² at 2.54–3.02 Å", "structure": {"cell_A": [[3.874, 0.0, 0.0], [0.0, 20.481, 0.0], [0.0, 0.0, 56.0]], "symbols": "Ta N N Ta N N N Ta Ta N N Ta N N N Ta Ta N N Ta N N N Ta Ta N N Ta N N N Ta Ta N N Ta N N N Ta Ta N N Ta N N N Ta Ta N N Ta N N N Ta Ta N N Ta N N N Ta Ta N N Ta N N N Ta Ta N N Ta N N N Ta Ta N N Ta N N N Ta Ta N N Ta N N N Ta Ta N N Ta N N N Ta Ta N N Ta N N N Ta Ta N N Ta N N N Ta Ta N N Ta N N N Ta Ta N N Ta N N N Ta Ta N N Ta N N N Ta Ta N N Ta N N N Ta Ta N N Ta N N N Ta O La O La O O La O La O O La O La O O La O La O O La O La O O La O La O O La O La O O La O La O O La O La O O La O La O O La O La O O La O La O O La O La O O La O La O O La O La O O La O La O O La O La O O La O La O", "substrate_atoms": 160, "positions_from_the_learned_potential_A": [[3.87, 11.7, 7.02], [1.93, 12.26, 6.75], [1.94, 15.06, 7.48], [1.94, 13.48, 8.58], [3.87, 12.75, 8.69], [1.94, 14.9, 10.09], [1.94, 12.23, 10.49], [0.0, 11.62, 10.69], [1.94, 13.99, 11.9], [0.0, 13.4, 12.04], [0.0, 10.72, 12.51], [0.0, 12.26, 13.85], [1.94, 12.93, 13.85], [0.0, 10.72, 15.2], [0.0, 13.4, 15.66], [1.94, 13.99, 15.8], [3.87, 11.61, 17.04], [1.94, 12.2, 17.18], [1.94, 14.88, 17.65], [1.94, 13.34, 18.99], [0.0, 12.67, 18.99], [1.94, 14.88, 20.33], [1.94, 12.2, 20.8], [3.87, 11.61, 20.94], [1.94, 13.99, 22.17], [0.0, 13.4, 22.31], [0.0, 10.72, 22.78], [0.0, 12.26, 24.12], [1.94, 12.93, 24.12], [0.0, 10.72, 25.47], [0.0, 13.4, 25.94], [1.94, 13.99, 26.08], [0.04, 11.62, 27.26], [1.97, 12.2, 27.32], [1.96, 14.93, 28.02], [2.01, 13.24, 29.26], [0.06, 12.74, 29.08], [1.99, 14.24, 30.95], [2.02, 11.39, 30.26], [0.09, 11.1, 30.47], [1.93, 16.82, 7.02], [3.87, 17.38, 6.75], [3.87, 20.18, 7.48], [3.87, 18.6, 8.58], [1.94, 17.87, 8.69], [0.0, 20.02, 10.09], [3.87, 17.35, 10.49], [1.94, 16.74, 10.69], [0.0, 19.11, 11.9], [1.94, 18.52, 12.04], [1.94, 15.84, 12.51], [1.94, 17.38, 13.85], [0.0, 18.05, 13.85], [1.94, 15.84, 15.2], [1.94, 18.52, 15.66], [0.0, 19.11, 15.8], [1.94, 16.73, 17.04], [0.0, 17.32, 17.18], [3.87, 20.0, 17.65], [3.87, 18.46, 18.99], [1.94, 17.79, 18.99], [3.87, 20.0, 20.33], [0.0, 17.32, 20.8], [1.94, 16.73, 20.94], [0.0, 19.11, 22.17], [1.94, 18.52, 22.31], [1.94, 15.84, 22.78], [1.94, 17.38, 24.12], [0.0, 18.05, 24.12], [1.94, 15.84, 25.47], [1.94, 18.52, 25.94], [0.0, 19.11, 26.08], [1.94, 16.75, 27.28], [0.0, 17.35, 27.38], [3.85, 20.05, 28.05], [3.87, 18.4, 29.33], [1.93, 17.8, 29.17], [3.84, 19.47, 30.99], [0.0, 16.63, 30.54], [1.96, 16.12, 30.57], [3.87, 1.46, 7.02], [1.93, 2.02, 6.75], [1.94, 4.82, 7.48], [1.94, 3.24, 8.58], [3.87, 2.51, 8.69], [1.94, 4.66, 10.09], [1.94, 1.99, 10.49], [0.0, 1.38, 10.69], [1.94, 3.75, 11.9], [0.0, 3.16, 12.04], [0.0, 0.48, 12.51], [0.0, 2.02, 13.85], [1.94, 2.69, 13.85], [0.0, 0.48, 15.2], [0.0, 3.16, 15.66], [1.94, 3.75, 15.8], [3.87, 1.37, 17.04], [1.94, 1.96, 17.18], [1.94, 4.64, 17.65], [1.94, 3.1, 18.99], [0.0, 2.43, 18.99], [1.94, 4.64, 20.33], [1.94, 1.96, 20.8], [3.87, 1.37, 20.94], [1.94, 3.75, 22.17], [0.0, 3.16, 22.31], [0.0, 0.48, 22.78], [0.0, 2.02, 24.12], [1.94, 2.69, 24.12], [0.0, 0.48, 25.47], [0.0, 3.16, 25.94], [1.94, 3.75, 26.08], [3.85, 1.38, 27.26], [1.91, 1.96, 27.32], [1.92, 4.69, 28.02], [1.88, 3.0, 29.26], [3.81, 2.5, 29.08], [1.89, 4.0, 30.94], [1.85, 1.15, 30.26], [3.78, 0.86, 30.47], [1.93, 6.58, 7.02], [3.87, 7.14, 6.75], [3.87, 9.94, 7.48], [3.87, 8.36, 8.58], [1.94, 7.63, 8.69], [0.0, 9.78, 10.09], [3.87, 7.11, 10.49], [1.94, 6.5, 10.69], [0.0, 8.87, 11.9], [1.94, 8.28, 12.04], [1.94, 5.6, 12.51], [1.94, 7.14, 13.85], [0.0, 7.81, 13.85], [1.94, 5.6, 15.2], [1.94, 8.28, 15.66], [0.0, 8.87, 15.8], [1.94, 6.49, 17.04], [0.0, 7.08, 17.18], [3.87, 9.76, 17.65], [3.87, 8.22, 18.99], [1.94, 7.55, 18.99], [3.87, 9.76, 20.33], [0.0, 7.08, 20.8], [1.94, 6.49, 20.94], [0.0, 8.87, 22.17], [1.94, 8.28, 22.31], [1.94, 5.6, 22.78], [1.94, 7.14, 24.12], [0.0, 7.81, 24.12], [1.94, 5.6, 25.47], [1.94, 8.28, 25.94], [0.0, 8.87, 26.08], [1.94, 6.51, 27.28], [3.87, 7.11, 27.38], [0.03, 9.81, 28.05], [0.0, 8.16, 29.33], [1.94, 7.56, 29.17], [0.04, 9.23, 30.99], [3.87, 6.39, 30.55], [1.92, 5.88, 30.57], [0.96, 14.85, 49.25], [2.9, 16.0, 48.6], [0.96, 17.1, 47.06], [0.96, 14.79, 45.56], [2.9, 15.95, 44.88], [0.96, 14.79, 43.11], [2.9, 15.95, 42.44], [0.96, 17.07, 40.94], [0.96, 14.78, 39.43], [2.9, 15.94, 38.77], [0.72, 14.73, 36.98], [2.63, 15.91, 36.26], [0.2, 16.1, 34.51], [0.23, 14.34, 32.94], [1.9, 16.48, 32.43], [2.9, 11.43, 49.25], [0.96, 12.59, 48.6], [2.9, 13.69, 47.06], [2.9, 11.38, 45.56], [0.96, 12.54, 44.88], [2.9, 11.38, 43.11], [0.96, 12.53, 42.44], [2.9, 13.65, 40.94], [2.9, 11.37, 39.43], [0.96, 12.52, 38.77], [2.72, 11.38, 37.03], [0.8, 12.5, 36.34], [2.11, 13.37, 34.21], [2.12, 11.0, 33.31], [0.15, 11.97, 32.17], [0.96, 8.02, 49.25], [2.9, 9.17, 48.6], [0.96, 10.27, 47.06], [0.96, 7.97, 45.56], [2.9, 9.12, 44.88], [0.96, 7.96, 43.11], [2.9, 9.12, 42.44], [0.96, 10.24, 40.94], [0.96, 7.95, 39.43], [2.9, 9.11, 38.77], [0.97, 7.94, 36.87], [2.93, 9.17, 36.28], [0.27, 10.74, 34.76], [0.11, 7.67, 32.98], [2.13, 8.71, 33.96], [2.9, 4.61, 49.25], [0.96, 5.76, 48.6], [2.9, 6.86, 47.06], [2.9, 4.55, 45.56], [0.96, 5.71, 44.88], [2.9, 4.55, 43.11], [0.96, 5.71, 42.44], [2.9, 6.83, 40.94], [2.9, 4.54, 39.43], [0.96, 5.7, 38.77], [3.15, 4.49, 36.98], [1.23, 5.67, 36.26], [3.67, 5.86, 34.51], [3.63, 4.1, 32.95], [1.98, 6.23, 32.43], [0.96, 1.19, 49.25], [2.9, 2.35, 48.6], [0.96, 3.45, 47.06], [0.96, 1.14, 45.56], [2.9, 2.3, 44.88], [0.96, 1.13, 43.11], [2.9, 2.29, 42.44], [0.96, 3.41, 40.94], [0.96, 1.13, 39.43], [2.9, 2.28, 38.77], [1.14, 1.13, 37.03], [3.06, 2.26, 36.34], [1.76, 3.13, 34.21], [1.76, 0.76, 33.31], [3.73, 1.73, 32.16], [2.9, 18.26, 49.25], [0.96, 19.41, 48.6], [2.9, 0.03, 47.06], [2.9, 18.21, 45.56], [0.96, 19.36, 44.88], [2.9, 18.2, 43.11], [0.96, 19.36, 42.44], [2.9, 0.0, 40.94], [2.9, 18.19, 39.43], [0.96, 19.35, 38.77], [2.89, 18.18, 36.87], [0.92, 19.4, 36.28], [3.61, 0.51, 34.75], [3.76, 17.92, 32.98], [1.74, 18.95, 33.97]], "relaxed_positions_A": [[3.87, 11.7, 7.02], [1.93, 12.26, 6.75], [1.94, 15.06, 7.48], [1.94, 13.48, 8.58], [3.87, 12.75, 8.69], [1.94, 14.9, 10.09], [1.94, 12.23, 10.49], [0.0, 11.62, 10.69], [1.94, 13.99, 11.9], [0.0, 13.4, 12.04], [0.0, 10.72, 12.51], [0.0, 12.26, 13.85], [1.94, 12.93, 13.85], [0.0, 10.72, 15.2], [0.0, 13.4, 15.66], [1.94, 13.99, 15.8], [3.87, 11.61, 17.04], [1.94, 12.2, 17.18], [1.94, 14.88, 17.65], [1.94, 13.34, 18.99], [0.0, 12.67, 18.99], [1.94, 14.88, 20.33], [1.94, 12.2, 20.8], [3.87, 11.61, 20.94], [1.94, 13.99, 22.17], [0.0, 13.4, 22.31], [0.0, 10.72, 22.78], [0.0, 12.26, 24.12], [1.94, 12.93, 24.12], [0.0, 10.72, 25.47], [0.0, 13.4, 25.94], [1.94, 13.99, 26.08], [0.03, 11.63, 27.26], [1.96, 12.2, 27.3], [1.95, 14.94, 28.05], [2.0, 13.24, 29.26], [0.06, 12.72, 29.06], [1.99, 14.23, 30.94], [2.02, 11.43, 30.32], [0.09, 11.1, 30.46], [1.93, 16.82, 7.02], [3.87, 17.38, 6.75], [3.87, 20.18, 7.48], [3.87, 18.6, 8.58], [1.94, 17.87, 8.69], [0.0, 20.02, 10.09], [3.87, 17.35, 10.49], [1.94, 16.74, 10.69], [0.0, 19.11, 11.9], [1.94, 18.52, 12.04], [1.94, 15.84, 12.51], [1.94, 17.38, 13.85], [0.0, 18.05, 13.85], [1.94, 15.84, 15.2], [1.94, 18.52, 15.66], [0.0, 19.11, 15.8], [1.94, 16.73, 17.04], [0.0, 17.32, 17.18], [3.87, 20.0, 17.65], [3.87, 18.46, 18.99], [1.94, 17.79, 18.99], [3.87, 20.0, 20.33], [0.0, 17.32, 20.8], [1.94, 16.73, 20.94], [0.0, 19.11, 22.17], [1.94, 18.52, 22.31], [1.94, 15.84, 22.78], [1.94, 17.38, 24.12], [0.0, 18.05, 24.12], [1.94, 15.84, 25.47], [1.94, 18.52, 25.94], [0.0, 19.11, 26.08], [1.94, 16.76, 27.29], [-0.0, 17.35, 27.36], [3.85, 20.06, 28.08], [3.87, 18.4, 29.34], [1.93, 17.78, 29.15], [3.83, 19.47, 30.98], [-0.0, 16.64, 30.57], [1.96, 16.12, 30.55], [3.87, 1.46, 7.02], [1.93, 2.02, 6.75], [1.94, 4.82, 7.48], [1.94, 3.24, 8.58], [3.87, 2.51, 8.69], [1.94, 4.66, 10.09], [1.94, 1.99, 10.49], [0.0, 1.38, 10.69], [1.94, 3.75, 11.9], [0.0, 3.16, 12.04], [0.0, 0.48, 12.51], [0.0, 2.02, 13.85], [1.94, 2.69, 13.85], [0.0, 0.48, 15.2], [0.0, 3.16, 15.66], [1.94, 3.75, 15.8], [3.87, 1.37, 17.04], [1.94, 1.96, 17.18], [1.94, 4.64, 17.65], [1.94, 3.1, 18.99], [0.0, 2.43, 18.99], [1.94, 4.64, 20.33], [1.94, 1.96, 20.8], [3.87, 1.37, 20.94], [1.94, 3.75, 22.17], [0.0, 3.16, 22.31], [0.0, 0.48, 22.78], [0.0, 2.02, 24.12], [1.94, 2.69, 24.12], [0.0, 0.48, 25.47], [0.0, 3.16, 25.94], [1.94, 3.75, 26.08], [3.85, 1.39, 27.26], [1.91, 1.96, 27.3], [1.92, 4.7, 28.05], [1.88, 3.0, 29.26], [3.82, 2.48, 29.06], [1.89, 3.99, 30.94], [1.85, 1.19, 30.32], [3.79, 0.86, 30.46], [1.93, 6.58, 7.02], [3.87, 7.14, 6.75], [3.87, 9.94, 7.48], [3.87, 8.36, 8.58], [1.94, 7.63, 8.69], [0.0, 9.78, 10.09], [3.87, 7.11, 10.49], [1.94, 6.5, 10.69], [0.0, 8.87, 11.9], [1.94, 8.28, 12.04], [1.94, 5.6, 12.51], [1.94, 7.14, 13.85], [0.0, 7.81, 13.85], [1.94, 5.6, 15.2], [1.94, 8.28, 15.66], [0.0, 8.87, 15.8], [1.94, 6.49, 17.04], [0.0, 7.08, 17.18], [3.87, 9.76, 17.65], [3.87, 8.22, 18.99], [1.94, 7.55, 18.99], [3.87, 9.76, 20.33], [0.0, 7.08, 20.8], [1.94, 6.49, 20.94], [0.0, 8.87, 22.17], [1.94, 8.28, 22.31], [1.94, 5.6, 22.78], [1.94, 7.14, 24.12], [0.0, 7.81, 24.12], [1.94, 5.6, 25.47], [1.94, 8.28, 25.94], [0.0, 8.87, 26.08], [1.93, 6.52, 27.29], [3.87, 7.11, 27.36], [0.03, 9.82, 28.08], [0.01, 8.16, 29.34], [1.94, 7.54, 29.15], [0.04, 9.23, 30.98], [3.87, 6.4, 30.57], [1.91, 5.88, 30.55], [0.97, 14.85, 49.28], [2.9, 16.0, 48.64], [0.97, 17.1, 47.1], [0.96, 14.8, 45.59], [2.9, 15.95, 44.91], [0.97, 14.79, 43.15], [2.9, 15.95, 42.48], [0.96, 17.07, 40.97], [0.97, 14.78, 39.47], [2.9, 15.94, 38.8], [0.72, 14.73, 37.01], [2.62, 15.91, 36.27], [0.22, 16.11, 34.54], [0.23, 14.35, 32.95], [1.9, 16.44, 32.42], [2.91, 11.44, 49.28], [0.97, 12.59, 48.64], [2.91, 13.69, 47.1], [2.9, 11.38, 45.59], [0.97, 12.54, 44.91], [2.9, 11.38, 43.15], [0.97, 12.54, 42.48], [2.9, 13.66, 40.97], [2.9, 11.37, 39.47], [0.96, 12.53, 38.8], [2.72, 11.38, 37.05], [0.8, 12.51, 36.36], [2.13, 13.4, 34.23], [2.12, 11.02, 33.31], [0.15, 11.97, 32.18], [0.97, 8.02, 49.28], [2.9, 9.18, 48.64], [0.97, 10.28, 47.1], [0.96, 7.97, 45.59], [2.9, 9.13, 44.91], [0.97, 7.97, 43.15], [2.9, 9.12, 42.48], [0.96, 10.24, 40.97], [0.97, 7.96, 39.47], [2.9, 9.11, 38.8], [0.97, 7.95, 36.88], [2.93, 9.17, 36.28], [0.29, 10.74, 34.79], [0.11, 7.66, 32.98], [2.13, 8.71, 33.94], [2.91, 4.61, 49.28], [0.97, 5.76, 48.64], [2.91, 6.86, 47.1], [2.9, 4.56, 45.59], [0.97, 5.71, 44.91], [2.9, 4.55, 43.15], [0.97, 5.71, 42.48], [2.9, 6.83, 40.97], [2.9, 4.54, 39.47], [0.96, 5.7, 38.8], [3.15, 4.49, 37.01], [1.24, 5.67, 36.27], [3.65, 5.87, 34.54], [3.64, 4.11, 32.95], [1.98, 6.2, 32.42], [0.97, 1.2, 49.28], [2.9, 2.35, 48.64], [0.97, 3.45, 47.1], [0.96, 1.14, 45.59], [2.9, 2.3, 44.91], [0.97, 1.14, 43.15], [2.9, 2.3, 42.48], [0.96, 3.42, 40.97], [0.97, 1.13, 39.47], [2.9, 2.29, 38.8], [1.14, 1.14, 37.05], [3.06, 2.27, 36.36], [1.75, 3.15, 34.23], [1.76, 0.78, 33.31], [3.73, 1.73, 32.18], [2.91, 18.26, 49.28], [0.97, 19.42, 48.64], [2.91, 0.04, 47.1], [2.9, 18.21, 45.59], [0.97, 19.37, 44.91], [2.9, 18.21, 43.15], [0.97, 19.36, 42.48], [2.9, 0.0, 40.97], [2.9, 18.2, 39.47], [0.96, 19.36, 38.8], [2.9, 18.19, 36.88], [0.94, 19.41, 36.28], [3.58, 0.5, 34.79], [3.76, 17.9, 32.98], [1.75, 18.95, 33.94]], "largest_force_eV_per_A": 0.019}, "notes_on_the_results": {"warnings": ["The joined cell has rearranged, moving an atom of O in La₂O₃ by 1.5 Å, and another search could end elsewhere."]}, "run_times": ["structure search with the learned potential PET-MAD and D3 (250 atoms): 751 s on 16 vCPUs (AMD EPYC).", "r²SCAN+rVV10 potentials and edges of a bulk crystal in our DFT code, 2 runs (5 to 16 atoms): 6 s each on 16 vCPUs (AMD EPYC).", "HSE06 band edges of a bulk crystal in our DFT code, 2 runs (5 to 16 atoms): 7 to 13 s each on 16 vCPUs (AMD EPYC).", "r²SCAN+rVV10 relaxation of a slab in our DFT code, 3 runs (90 to 250 atoms): 102 to 1,308 s each on 16 vCPUs (AMD EPYC).", "r²SCAN+rVV10 single point of a slab in our DFT code (250 atoms): 237 s on 60 vCPUs (AMD EPYC).", "r²SCAN+rVV10 single point of a slab in our DFT code, 2 runs (90 to 160 atoms): 83 to 166 s each on 16 vCPUs (AMD EPYC)."]}